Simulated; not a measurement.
{"formula": "Y3Ga5HfO14", "space_group": "P321", "property": "Bader charges", "method": {"name": "r²SCAN, with Bader's analysis of the density", "program": "our DFT code", "known_error": "In our tests on over 100 crystals, our DFT code's and VASP's mean charges of an element differed by 0.01 e in the median, and by about 0.3 e at most, in perchlorates, where our DFT code's match a calculation with all the electrons."}, "notes": ["Sites are numbered by element in the order of the structure's list, and are given only where an element's atoms differ by 0.05 e or more.", "A Bader charge is not an oxidation state: in a salt it's usually smaller, and in an alloy it also counts how the atoms share the space.", "Our own script averages the atoms' charges, and gives any maximum of the density on a bond between two like atoms of a non-metal or metalloid to those atoms.", "The values leave out spin–orbit coupling.", "The remaining notes are on the crystal's structure and ground state.", "The gap in r²SCAN is typically 20 to 30% too narrow, by our tests."], "structure": {"cell": {"a": 8.01, "c": 5.091}, "sites": [["Y", "3e", 0.4253, 0, 0], ["Ga", "2d", "1/3", "2/3", 0.4642], ["Ga", "3f", 0.7537, 0, 0.5], ["Hf", "1a", 0, 0, 0], ["O", "2d", "1/3", "2/3", 0.8186], ["O", "6g", 0.0721, 0.232, 0.7521], ["O", "6g", 0.1338, 0.6718, 0.2874]], "relaxed_in": "r²SCAN", "starting_structure": "a guess, made by putting other elements into another crystal's structure, and relaxing or resizing it with learned potentials"}, "values": {"mean_charges_e": {"Y": 2.3, "Ga": 1.93, "Hf": 2.68, "O": -1.37}, "charges_of_unlike_sites_e": {"Ga1": 1.88, "Ga2": 1.96}, "mean_basin_volumes_Å3": {"Y": 13.0, "Ga": 8.2, "Hf": 9.8, "O": 13.8}}, "ground_state": {"method": "r²SCAN", "program": "our DFT code", "energy_above_hull_meV_per_atom": 75, "magnetic_order": "none"}, "run_times": {"this_property": ["Our DFT code, r²SCAN single point with Bader charges (23 atoms, 180 k-points): 36 s on 4 vCPUs (AMD EPYC)."]}}